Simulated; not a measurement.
{"reaction": "Pt(MeCp)(CH3)3 + HCOOH → Pt(HCOO)(CH3)3 + MeCpH", "what": "Protolysis in the gas: the HCOO of HCOOH takes the place of MeCp on Pt, and that leaves with its H.", "abbreviations": {"MeCpH": "1-methylcyclopentadiene, C6H8", "MeCp": "methylcyclopentadienyl, C6H7", "HCOO": "formate"}, "about": "One reaction of two uncharged molecules in the gas. The first is a precursor for atomic layer or chemical vapour deposition, a fragment of one or the product of its earlier exchanges, and the other a co-reactant, etchant, by-product or radical that it may meet. Such reactions run where doses overlap, and are only analogues of those on a surface. The reaction was listed by rule, so the same pair may react faster in another way, and its molecules may never have been made. Each is taken as a monomer, though some, such as BH3 and many of Al's, dimerise. Formulas show which atoms are joined, and no multiple bonds.", "method": {"program": "PySCF 2.15.1, in Gaussian basis sets with density fitting. Elements beyond Kr have scalar-relativistic core potentials, and lighter ones no relativity.", "search": "The learned potential OrbMol-v2 searched each molecule's shapes, conformers and spins. It sought the path from random guesses with the bonds half made, and by drawing the free molecules together, and followed each saddle down on both sides. Isomers of one complex are taken to interconvert freely.", "structures": "The lowest few forms of each molecule and the lowest path's saddles were relaxed in ωB97X-D3(BJ), in def2-TZVP with def2-SVP on C and H. So were that path's intermediates, and the reactants' complex and the deepest one where the potential binds them by over 34 kJ/mol, in one whole spin. That functional also gave the harmonic vibrations (by finite differences), the dipoles, the Mayer bond orders and the Hirshfeld charges, whose free atoms are spherical, spin-restricted Hartree–Fock ones.", "energies": "Single points on those structures in def2-TZVPD, with no counterpoise correction. ωB97M-V is the main method, and each molecule has the spin that is lowest in it. Open shells are unrestricted, and so is a singlet saddle, pair's complex or molecule with a partly filled d shell, where ωB97X-D3(BJ) finds that lower. Those states were tested for stability only in that functional, from which the others start. The d⁰ molecules of Cr, Ru and Os were tested too, unless a doubt says otherwise, but are taken as open shells only where all four functionals prefer that by 8 kJ/mol or more, since exact exchange favours it. Other singlet molecules are restricted and untested. r²SCAN has no exact exchange, and usually puts barriers too low. Spin–orbit coupling is left out, but for the levels of free O, OH and halogen atoms, which are from separate first-order PBE0 runs in our DFT code.", "thermal_terms": "Ideal gases at 1 bar, of rigid rotors with unscaled harmonic vibrations, each in one conformer. The entropy of modes under about 100 cm⁻¹ is damped by Grimme's formula. All the methods share these terms.", "rates": "Transition-state theory from the free reactants over each saddle, with Eckart's tunnelling. That is in series with their meeting, as hard spheres 5 Å across, and with the products' parting, by detailed balance with such a meeting (or for a single product, with its falling apart at kT/h). They're forward rates, in the limit of high pressure, with any complex in a steady state. An error of 10 kJ/mol changes one eightfold at 300 °C. The shared entropies' error can be tenfold too, and isn't in the spread."}, "known_errors": ["Against measurements on small molecules, ωB97M-V missed three of our five marks. Its reaction enthalpies are off by 7 kJ/mol on average (8%) in 27 cases with no transition metal, which passed, and by 20 (24%) in 14 with one, which missed. Its 16 rates of abstraction are off threefold on average, which passed. Its 12 other rates are off twentyfold, and their changes between like cases by 106%, which missed. The worst are its only two of transition metals: Ti(NMe2)4 with NH3 is ten million times too slow, for no known reason, and Fe(CO)4 with H2, which changes spin, 20,000 times too fast. Its 20 activation energies are off by 7 kJ/mol (42%), which missed. In that order CCSD(T), which lacks that Ti case, is off by 6%, 16%, elevenfold, eightfold and 21%. Four more cases have no calculated rate. Nearly all the rates are of silanes and germanes, and none is of Mo, W, Ru, Rh or Ir, nor of an exchange between centres, a silylation, an addition to an oxo or a transfer of O.", "In 47 random cases with a rate, most of them small, a separate search from other random starts gave one over ten times higher in 1 (2%), by 300,000 times, and over ten times lower in 2.", "DFT refines only the potential's lowest saddle for a stage, unless that fails. "], "molecules": {"Pt(MeCp)(CH3)3": {"spin": "singlet", "reacting_bonds": ["Pt–C 2.31 Å, order 0.29; summed over that group's 5 donor atoms, 1.36"], "charges_e": ["Pt +0.49"], "dipole_D": 1.75, "symmetry_number": 1}, "HCOOH": {"spin": "singlet", "reacting_bonds": ["H–O 0.97 Å, order 0.95"], "dipole_D": 1.52, "symmetry_number": 1}, "Pt(HCOO)(CH3)3": {"spin": "singlet", "reacting_bonds": ["Pt–O 2.23 Å, order 0.31; summed over that group's 2 donor atoms, 0.62"], "charges_e": ["Pt +0.57"], "dipole_D": 1.46, "symmetry_number": 1}, "MeCpH": {"spin": "singlet", "reacting_bonds": ["H–C 1.11 Å, order 0.92"], "dipole_D": 0.74, "symmetry_number": 1}}, "reaction_enthalpy_at_298_K_kJ_mol": {"ωB97M-V": 52.2, "PW6B95-D3(BJ)": 52.8, "PBE0-D3(BJ)": 53.7, "r²SCAN-D4": 35.5, "range": "18.2 kJ/mol, 37% of their mean size", "signs": "agree"}, "of_which_zero_point_kJ_mol": -1.8, "reaction_entropy_at_298_K_J_mol_K": 13.2, "ωB97M-V_reaction_free_energy_at_1_bar_kJ_mol": {"100 °C": 46.9, "200 °C": 44.8, "300 °C": 42.8, "400 °C": 40.6}, "paths": [{"whole_spin": "singlet", "tries": 128, "path": "The lowest found. A lower one may exist.", "stages": [{"saddle_between": "the reactants' complex and the products' complex, by descents on the potential, whose saddle is like this one", "imaginary_mode_cm-1": "1544i", "enthalpy_over_the_free_reactants_at_298_K_kJ_mol": {"ωB97M-V": 73.8, "PW6B95-D3(BJ)": 74.7, "PBE0-D3(BJ)": 58.4, "r²SCAN-D4": 33.1, "range": "41.6 kJ/mol, 69% of their mean size", "signs": "agree"}, "of_which_zero_point_kJ_mol": -8.6, "entropy_at_298_K_J_mol_K": -183.8, "parting": ["Pt–C 2.38 Å, order 0.32; summed over that group's 5 donor atoms, 0.69", "H–O 1.23 Å, order 0.44"], "forming": ["Pt–O 2.20 Å, order 0.29; summed over that group's 2 donor atoms, 0.33", "H–C 1.43 Å, order 0.46"], "charge_on_the_first_reactants_atoms_e": 0.12, "structure_Å": "Pt 0.00 0.00 0.00; C -1.38 1.45 -0.26; H -2.39 1.07 -0.06; H -1.19 2.32 0.38; H -1.34 1.79 -1.31; C 0.08 0.45 1.97; H -0.88 0.13 2.39; H 0.90 -0.15 2.38; H 0.25 1.52 2.16; C 1.47 1.40 -0.13; H 1.80 1.35 -1.18; H 2.31 1.15 0.53; H 1.12 2.42 0.08; C 0.22 -4.74 -1.03; H 1.28 -4.55 -1.25; H 0.18 -5.37 -0.13; H -0.18 -5.32 -1.87; C -0.54 -3.47 -0.83; C -0.70 -2.43 -1.83; H -0.73 -2.62 -2.91; C -1.51 -1.39 -1.22; H -2.04 -0.61 -1.77; C -1.72 -1.75 0.13; H -2.38 -1.23 0.83; C -1.11 -3.02 0.35; H -1.08 -3.55 1.31; O 1.64 -1.42 0.33; C 2.30 -1.86 -0.63; H 3.33 -2.22 -0.43; O 1.90 -1.94 -1.84; H 0.67 -2.03 -1.83"}], "lowest_complexes_found": [{"what": "the products' complex", "enthalpy_over_the_free_reactants_at_298_K_kJ_mol": {"ωB97M-V": -26.2, "PW6B95-D3(BJ)": -17.9, "PBE0-D3(BJ)": -20.1, "r²SCAN-D4": -41.8, "range": "23.9 kJ/mol, 90% of their mean size", "signs": "agree"}, "entropy_at_298_K_J_mol_K": -180.4, "parting": ["Pt–C 2.54 Å, order 0.22; summed over that group's 5 donor atoms, 0.45", "H–O 4.07 Å, order 0.00"], "forming": ["Pt–O 2.24 Å, order 0.31; summed over that group's 2 donor atoms, 0.59", "H–C 1.10 Å, order 0.92"], "charge_on_the_first_reactants_atoms_e": 0.33}]}], "rates": {"°C": [100, 200, 300, 400], "log10_rate_constant_cm3_per_molecule_and_s": {"ωB97M-V": [-25.7, -23.6, -22.1, -21.0], "PW6B95-D3(BJ)": [-25.8, -23.7, -22.2, -21.1], "PBE0-D3(BJ)": [-23.9, -22.0, -20.8, -19.9], "r²SCAN-D4": [-20.6, -19.5, -18.7, -18.0], "range": [5.2, 4.2, 3.5, 3.1]}, "ωB97M-V_log10_chance_per_collision": [-16.2, -14.1, -12.7, -11.7], "ωB97M-V_limited_at_300_°C_by": "a saddle", "ωB97M-V_tunnelling_factor_at_the_highest_saddle": [4.4, 2.5, 1.9, 1.6]}, "run_times": ["search over shapes, conformers and spins, with the learned potential OrbMol-v2 (26 atoms): 144 s on 16 vCPUs (AMD EPYC).", "ωB97X-D3(BJ) relaxations and vibrations, and single points in four functionals, in PySCF, 2 runs (17 to 26 atoms): 723 to 2,424 s each on 8 vCPUs (AMD EPYC, Intel Xeon).", "search over shapes, conformers and spins, with the learned potential OrbMol-v2, 3 runs (5 to 17 atoms): 21 to 60 s each on 4 vCPUs (AMD EPYC, Intel Xeon).", "ωB97X-D3(BJ) relaxations and vibrations, and single points in four functionals, in PySCF, 2 runs (5 to 14 atoms): 63 to 354 s each on 4 vCPUs (AMD EPYC).", "search for a reaction's path, with the learned potential OrbMol-v2, 2 runs (31 atoms): 1,709 to 2,489 s each on 16 vCPUs (AMD EPYC).", "ωB97X-D3(BJ) saddle search and vibrations, and single points in four functionals, in PySCF (31 atoms): 4,089 s on 16 vCPUs (AMD EPYC).", "ωB97X-D3(BJ) relaxation of a complex, its vibrations, and single points in four functionals, in PySCF (31 atoms): 4,485 s on 16 vCPUs (AMD EPYC)."]}